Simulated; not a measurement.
{"property": "nucleation of a metal on a surface: a small cluster, flat against heaped", "metal": "Sb", "atoms": 2, "substrate": "graphene", "series": ["Sb clusters on graphene, by the number of atoms", "Clusters of 2 atoms on graphene, by the metal", "Clusters of 2 Sb atoms, by the substrate"], "slab": "It's one free-standing layer. Its cell has 50 atoms.", "method": "Plane-wave PAW DFT, with a dipole correction, a 4×4 k-mesh and 0.05 eV of Gaussian smearing, from which the energies are extrapolated to none. r²SCAN+rVV10 (cutoff 450 eV) chose the structures. PBEsol (420 eV) and rev-vdW-DF2 (420 eV) relaxed those again wherever they give a value, with no wider search. Each of these has its own lattice constant. In the DFT code each final energy had a search for lower electronic states with collinear spins, which doesn't try every magnetic order. There is no spin–orbit, zero-point or thermal term, and no vibrations were calculated. The free atom is in each method's lowest state, which needn't be the real atom's.", "search": "The learned potentials PET-MAD-S v1.6.0 and PET-OMat-S v1.0.0 (with D3) and a third one relaxed 326 random, grown and altered starts, and any that split or came within 4.3 Å of its periodic image was dropped. r²SCAN+rVV10 at 450 eV on a 2×2 k-mesh shifted off Γ began to relax 6 of their low structures, and went on with 4, of which 2 had the full settings. A potential also chose some of the relaxations' steps, but every structure here ends on DFT's own forces (at most 0.06 eV/Å, or 0.08 in the other relaxed methods).", "definitions": "A cluster is heaped if an atom sits on top of others, or stands over 1.2 Å above one and clearly further from the slab, so an upright one counts. Any other is called flat, and can be tilted, puckered or even three-dimensional. Either may be a saddle. One under which a bond of the slab has parted counts apart, as reacted. Reactions, alloying and defects weren't searched for. But for their difference, the energies are of the lower of flat and heaped, and a positive binding is a gain.", "known_errors": "This method missed our own marks against measurements. In r²SCAN+rVV10, dimers' binding on metals had a median error of 47% (0.09 eV; always guessing the measured median gives 34%), too strong in 6 of 14, with the right sign in 10 of 11 changes over 0.1 eV. Lone atoms' binding, nearly all on metals, had a median error of 26% (0.53 eV; always guessing the measured median gives 15%), too strong in 21 of 26, with the right sign in 48 of 62 changes over 0.1 eV. Whether the flat cluster of six is the lower gave the observed wetting in 50 of 59 pairs, and wrongly said 'wets' in 9 and 'does not wet' in 0, while guessing that metals alone are wetted gets 50. No nitride, silica or passivated face was among these. A search of twice the effort from another seed, on 25 random pairs of this sort, ended over 0.1 eV lower for 8 of 129 structures and as much higher for 1 (by at most 1.2 eV, or 11% of that one's binding against free atoms). It found 6 forms that the first hadn't, and missed 3. With a denser mesh (and a metal one layer thicker) or a wider sheet, the binding per atom of 12 clusters of four against free atoms moved by at most 0.09 eV (2%). Heaped less flat moved by at most 0.11 eV (10% of its mean size), but for one case whose new search missed the lowest heap, by 2.0 eV.", "energies_eV": {"binding per atom, against lone adatoms": {"r²SCAN+rVV10": 1.41, "PBEsol": 1.76, "rev-vdW-DF2": 1.64}, "binding of the last atom, against a lone adatom": {"r²SCAN+rVV10": 2.82, "PBEsol": 3.51, "rev-vdW-DF2": 3.29}, "binding per atom, against free atoms": {"r²SCAN+rVV10": 1.58, "PBEsol": 1.8, "rev-vdW-DF2": 1.82}}, "agreement_on_the_sign": {"binding per atom, against lone adatoms": "all 3 methods agree"}, "forms_not_found": {"heaped": "The potentials' search gave no heaped structure, so DFT tried none."}, "structures_in_r²SCAN+rVV10": {"surface_cell_ang": [[12.27, 0.0], [6.14, 10.63]], "flat": {"shape": "a line", "raised_atoms": 0, "distances_between_neighbours_ang": [2.48], "each_atom's_nearest_in_the_slab_ang": ["C 3.70", "C 3.70"], "heights_over_the_clean_slab's_highest_atom_but_H_ang": [3.61, 3.61], "largest_move_of_a_slab_atom_but_H_ang": 0.03, "bader_charge_e": 0.03, "atoms'_Hirshfeld_moments_muB": [0.0, 0.0], "moment_of_the_cell_muB": 0.0, "work_function_eV": 4.42, "binding_within_the_cluster_lifted_off_and_frozen_eV": 2.83, "binding_of_that_frozen_cluster_to_the_slab_eV": 0.33, "distance_to_its_periodic_image_ang": 9.8, "atoms_from_its_middle_ang": ["Sb 0.64 1.06 0.00", "Sb -0.64 -1.06 0.00"], "nearest_slab_atoms_ang": ["C -1.23 -0.71 -3.64", "C 1.23 0.71 -3.64", "C 0.00 -1.42 -3.64", "C 0.00 1.42 -3.64", "C -2.46 -1.42 -3.62", "C 2.45 1.42 -3.62", "C 0.00 -2.83 -3.62", "C 0.00 2.84 -3.62", "C 1.23 -0.71 -3.64", "C -1.23 0.71 -3.64"]}}, "lone_adatom": {"binding_against_the_free_atom_eV": {"r²SCAN+rVV10": 0.17, "PBEsol": 0.04, "rev-vdW-DF2": 0.18}, "in_r²SCAN+rVV10": {"each_atom's_nearest_in_the_slab_ang": ["C 3.89"], "heights_over_the_clean_slab's_highest_atom_but_H_ang": [3.61], "largest_move_of_a_slab_atom_but_H_ang": 0.01, "bader_charge_e": 0.02, "atoms'_Hirshfeld_moments_muB": [2.9], "moment_of_the_cell_muB": 3.0, "work_function_eV": 4.34}}, "free_atom's_unpaired_electrons": {"r²SCAN+rVV10": 3.0, "PBEsol": 3.0, "rev-vdW-DF2": 3.0}, "clean_slab_in_r²SCAN+rVV10": {"work_function_eV": 4.27}, "run_times": ["relaxations with a learned potential, and not DFT, 5 runs (51 to 52 atoms): 1 to 14 s each on one shared H100.", "search for a cluster's structures on the learned potential PET-MAD-S v1.6.0, 2 runs (51 to 52 atoms): 49 to 180 s each on 8 vCPUs (Intel Xeon).", "search for a cluster's structures on the learned potential PET-OMat-S v1.0.0, 2 runs (51 to 52 atoms): 67 to 243 s each on 8 vCPUs (Intel Xeon).", "r²SCAN+rVV10 points of a first look at a cluster, in the DFT code, 5 runs (51 to 52 atoms): 58 to 155 s each on 8 vCPUs (AMD EPYC, AMD EPYC 9755, Intel Xeon).", "r²SCAN+rVV10 points of a first look at a cluster (first steps chosen on PET-OMat-S v1.0.0, corrected to them), in the DFT code, 7 runs (51 to 52 atoms): 57 to 197 s each on 8 vCPUs (AMD EPYC, Intel Xeon).", "r²SCAN+rVV10 points that relax a cluster (first steps chosen on PET-OMat-S v1.0.0, corrected to them), in the DFT code, 2 runs (51 to 52 atoms): 19 to 40 s each on 8 vCPUs (AMD EPYC).", "r²SCAN+rVV10 points that relax a cluster, with the search for lower states, in the DFT code, 3 runs (51 to 52 atoms): 190 to 353 s each on 16 vCPUs (AMD EPYC, AMD EPYC 9755).", "PBEsol points that relax a cluster, with the search for lower states, in the DFT code, 2 runs (51 to 52 atoms): 103 to 192 s each on 16 vCPUs (AMD EPYC 9755, Intel Xeon).", "rev-vdW-DF2 points that relax a cluster, with the search for lower states, in the DFT code, 2 runs (51 to 52 atoms): 58 to 153 s each on 16 vCPUs (AMD EPYC, AMD EPYC 9755).", "r²SCAN+rVV10 single points of a cluster lifted off its slab, with the search for lower states, in the DFT code (2 atoms): 66 s on 8 vCPUs (AMD EPYC 9755).", "r²SCAN+rVV10 scan of a sheet's lattice constant in the DFT code (2 atoms): 6 s on 8 vCPUs (AMD EPYC).", "r²SCAN+rVV10 relaxation of a clean slab (50 atoms): 83 s on 16 vCPUs (AMD EPYC).", "test of whether clusters break a slab's bonds, on the learned potential PET-MAD-S v1.6.0 (54 atoms): 103 s on 4 vCPUs (AMD EPYC).", "test of whether clusters break a slab's bonds, on the learned potential PET-OMat-S v1.0.0 (54 atoms): 141 s on 4 vCPUs (AMD EPYC).", "drawing of a cluster's random starts, 14 runs (51 to 56 atoms): 1 to 2 s each on 4 vCPUs (AMD EPYC, Intel Xeon).", "r²SCAN+rVV10 points of a first look at a cluster (first steps chosen on PET-MAD-S v1.6.0, corrected to them), in the DFT code (51 atoms): 73 s on 8 vCPUs (AMD EPYC).", "r²SCAN+rVV10 points that relax a cluster, with the search for lower states (first steps chosen on PET-OMat-S v1.0.0, corrected to them), in the DFT code (51 atoms): 358 s on 16 vCPUs (Intel Xeon).", "PBEsol scan of a sheet's lattice constant in the DFT code (2 atoms): 5 s on 8 vCPUs (AMD EPYC).", "PBEsol relaxation of a clean slab, 2 runs (50 atoms): 5 to 56 s each on 16 vCPUs (AMD EPYC).", "rev-vdW-DF2 scan of a sheet's lattice constant in the DFT code (2 atoms): 8 s on 8 vCPUs (AMD EPYC).", "rev-vdW-DF2 relaxation of a clean slab, 2 runs (50 atoms): 7 to 63 s each on 16 vCPUs (AMD EPYC).", "r²SCAN+rVV10 single point of a clean slab, with the search for lower states, in the DFT code (50 atoms): 63 s on 16 vCPUs (AMD EPYC).", "r²SCAN+rVV10 states of a free atom in the DFT code (1 atoms): 40 s on 8 vCPUs (AMD EPYC).", "PBEsol single point of a clean slab, with the search for lower states, in the DFT code (50 atoms): 43 s on 16 vCPUs (AMD EPYC).", "PBEsol states of a free atom in the DFT code (1 atoms): 12 s on 8 vCPUs (AMD EPYC).", "rev-vdW-DF2 single point of a clean slab, with the search for lower states, in the DFT code (50 atoms): 51 s on 16 vCPUs (AMD EPYC).", "rev-vdW-DF2 states of a free atom in the DFT code (1 atoms): 35 s on 8 vCPUs (Intel Xeon)."]}